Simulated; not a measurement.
{"property": "how strain changes a point defect's energies", "host": "β-Ga2O3", "formula": "Ga2O3", "defect": "Li on a site of Ga paired with Zr on a site of Ga", "symbol": "Li_Ga–Zr_Ga", "method": "Plane-wave PAW DFT, in a supercell of 170 sites with one k-point away from Γ, Gaussian smearing of 0.01 eV and no symmetry, at 0 K and without vibrations, dispersion or spin–orbit coupling. Each charge starts from its own lowest site, structure and spin, which a search of many sites, rebonded shapes and random moves had found in r²SCAN and HSE06, without strain and with an older build. HSE06 relaxed the atoms to 0.005 eV/Å without strain, and to 0.01 at each strain of the series. DD-r²SCAN and r²SCAN each moved the atoms again, without strain. Each method has its own lattice and elastic constants, and its cutoff's middle is 510 eV in HSE06, 570 eV in DD-r²SCAN and 570 eV in r²SCAN. DD-r²SCAN is a dielectric-dependent global hybrid on r²SCAN, whose 26.5% of exact exchange is the inverse of r²SCAN's optical permittivity. G₀W₀ gives only the slope of the host's gap, on r²SCAN's orbitals and lattice and among 4×2×2 k-points, and warned that its gap or screening isn't converged. Each relaxed cell was searched for lower electronic states, with an open shell's net spin held. A strained one starts from the unstrained structure and magnetic order, so another form may come lower under strain. Dipoles come from the stress less the perfect supercell's, averaged over the defect's own symmetry. Charged formation energies have Kumagai and Oba's correction, with r²SCAN's static permittivity and its slope in the strain. Their dipoles take the band edge's own slope, in place of the program's estimated offset.", "known_error": "Against measurements, and as a share of their mean size, HSE06 missed the volumes of 12 dopants in Si, Ge, GaAs and diamond by 20% on average, the pressure shifts of 16 levels in Si, Ge, GaAs and InP by 19%, and the traceless dipoles of 6 defects in Si and diamond by 26%, with every clear sign right. Most of those levels' shifts are largely the band's own. No other host was checked, and so no oxide or nitride.", "definitions": "Strain and stress are positive in tension. The conventional cell's a lies along x and its b in the plane of x and y, and tensors are listed as xx, yy, zz, yz, xz and xy. The elastic dipole is minus the formation energy's slope in the strain, with the atoms' chemical potentials fixed. The relaxation volume is that energy's slope in the pressure, where 1 Å³ is 6.24 meV/GPa. It's the crystal's change of volume at a fixed number of sites. An atom's listed neighbours are only its nearest, and may leave out bonds that are over about a tenth longer. A charged defect's values depend on where its electrons go, and have the Fermi level tied to the valence band's top unless they name the conduction band. Where a strain splits either edge, dipoles and slopes take its mean, while the series takes the highest valence state and the lowest conduction one. Under biaxial strain the crystal is a film on the named plane with a free face, and under uniaxial stress a bar along the named direction with free sides, both by linear elasticity. The values hold only for the printed form and its copies under the host's symmetry. Any form on an unlike site or along an unlike bond wasn't strained, though it can lie close in energy and have slopes of the other sign.", "notes": ["By the search it can also take the charge +2, at which it wasn't strained.", "All the methods share a supercell and k-point that needn't have the host's symmetry. Where an unpaired electron has nearly equal orbitals to choose from, that can pick one or turn the dipole."], "host_crystal": {"space_group": "C2/m", "a_b_c_Å": {"HSE06": [12.279, 3.042, 5.808], "DD-r²SCAN": [12.163, 3.017, 5.77], "r²SCAN": [12.256, 3.04, 5.809]}, "β_in_HSE06_degrees": 103.8, "volume_per_atom_Å3": {"HSE06": 10.53, "DD-r²SCAN": 10.28, "r²SCAN": 10.51}, "bulk_modulus_GPa": {"HSE06": 181, "DD-r²SCAN": 197, "r²SCAN": 181}, "elastic_constants_in_HSE06_GPa": {"C11": 246, "C12": 127, "C13": 135, "C15": -19, "C22": 357, "C23": 81, "C25": 14, "C33": 358, "C35": 8, "C44": 52, "C46": 18, "C55": 76, "C66": 99}, "band_gap_eV": {"HSE06": 4.19, "DD-r²SCAN": 5.74, "r²SCAN": 3.02}, "gap_under_pressure_meV_per_GPa": {"HSE06": 46.3, "DD-r²SCAN": 44.7, "r²SCAN": 45.0, "G₀W₀": 53.8}, "dipole_to_add_per_unit_charge_for_the_conduction_band_in_HSE06_eV": [8.4, 7.8, 9.0, 0.0, -0.6, 0.0]}, "states": [{"charge": 1, "net_spin_μB": 2, "structure_in_HSE06": {"point_group_within_0.04_Å": "1", "in_words": "One Li has 4 O at 1.82 to 1.94 Å, and lies 0.15 Å from a site of Ga, which in the perfect crystal has 4 neighbours at a mean 1.84 Å. One Zr has 6 O at 2.04 to 2.17 Å, and lies on a site of Ga, which in the perfect crystal has 6 neighbours at a mean 2.00 Å. The largest moments, in μB, are 0.86 on O and 0.79 on O.", "nearest_atoms_Å": ["Li 0.71 0.71 -1.29", "Zr -0.71 -0.71 1.29", "O 1.77 -0.76 -1.09", "O -0.70 0.84 -0.07", "O 1.75 2.31 -1.05", "O 0.37 0.77 -3.21", "O 1.28 -0.75 1.66", "O -1.09 0.86 2.53", "O -1.10 -2.35 2.49", "O -2.73 -0.79 0.60", "O -0.59 -2.31 -0.17"]}, "Bader_charges_and_volumes_in_HSE06": "Li +0.89 e and 2.8 Å³; Zr +2.75 e and 9.7 Å³; the perfect host's Ga +2.01 e and 7.7 Å³; the perfect host's O -1.34 e and 12.4 Å³", "elastic_dipole_eV": {"HSE06": [12.7, 13.0, 10.0, -0.1, 1.1, -0.6], "DD-r²SCAN": [13.8, 14.3, 11.5, -0.2, 1.4, -0.7], "r²SCAN": [12.3, 12.3, 8.8, 0.2, 0.6, -0.4]}, "relaxation_volume_Å3": {"HSE06": 10.7, "DD-r²SCAN": 10.9, "r²SCAN": 10.1}, "relaxation_volume_with_the_Fermi_level_at_the_conduction_band_Å3": {"HSE06": 18.1, "DD-r²SCAN": 18.0, "r²SCAN": 17.3}, "slopes_of_the_formation_energy": {"meV_per_%_of_biaxial_strain": {"(0 0 1)": {"HSE06": -198, "DD-r²SCAN": -210, "r²SCAN": -191}}, "meV_per_%_of_strain_under_uniaxial_stress": {"[1 0 0]": {"HSE06": -61, "DD-r²SCAN": -64, "r²SCAN": -60}}}}, {"charge": 0, "net_spin_μB": 1, "structure_in_HSE06": {"point_group_within_0.04_Å": "1", "in_words": "One Li has 4 O at 1.86 to 1.94 Å, and lies on a site of Ga, which in the perfect crystal has 4 neighbours at a mean 1.84 Å. One Zr has 6 O at 1.92 to 2.29 Å, and lies 0.22 Å from a site of Ga, which in the perfect crystal has 6 neighbours at a mean 2.00 Å. The largest moments, in μB, are 0.78 on O.", "nearest_atoms_Å": ["Li 0.02 -0.71 1.41", "Zr -0.03 0.71 -1.42", "O 1.11 0.79 1.48", "O -1.34 -0.75 2.69", "O -0.38 -0.91 -0.45", "O 1.08 -2.31 1.71", "O -0.39 2.41 -0.39", "O 2.02 0.76 -1.30", "O -1.98 0.77 -2.31", "O 0.13 -0.78 -3.07", "O 0.13 2.32 -3.04"]}, "Bader_charges_and_volumes_in_HSE06": "Li +0.89 e and 2.8 Å³; Zr +2.70 e and 10.0 Å³", "elastic_dipole_eV": {"HSE06": [11.7, 11.1, 5.7, 0.2, -0.4, 0.2], "DD-r²SCAN": [12.2, 11.9, 6.5, 0.5, -0.7, 0.2], "r²SCAN": [11.0, 11.2, 4.2, 0.3, -0.7, 0.2]}, "relaxation_volume_Å3": {"HSE06": 8.7, "DD-r²SCAN": 8.6, "r²SCAN": 8.2}, "slopes_of_the_formation_energy": {"meV_per_%_of_biaxial_strain": {"(0 0 1)": {"HSE06": -193, "DD-r²SCAN": -199, "r²SCAN": -194}}, "meV_per_%_of_strain_under_uniaxial_stress": {"[1 0 0]": {"HSE06": -65, "DD-r²SCAN": -64, "r²SCAN": -61}}}}, {"charge": -1, "net_spin_μB": 0, "structure_in_HSE06": {"point_group_within_0.1_Å": "1", "in_words": "One Li has 5 O at 1.94 to 2.15 Å, and lies 0.16 Å from a site of Ga, which in the perfect crystal has 6 neighbours at a mean 2.00 Å. One Zr has 6 O at 1.93 to 2.28 Å, and lies on a site of Ga, which in the perfect crystal has 6 neighbours at a mean 2.00 Å.", "nearest_atoms_Å": ["Li 0.01 -1.53 0.00", "Zr -0.01 1.53 0.00", "O 0.45 0.15 -1.26", "O 0.46 -3.02 -1.15", "O -1.96 -1.35 -0.31", "O -2.04 1.65 -0.32", "O -0.14 0.25 1.60", "O 0.32 3.25 -1.15", "O 1.96 -1.36 0.85", "O 1.98 1.70 0.74", "O -0.14 -3.04 1.52", "O -0.15 3.25 1.49"]}, "Bader_charges_and_volumes_in_HSE06": "Li +0.90 e and 2.9 Å³; Zr +2.71 e and 9.7 Å³", "elastic_dipole_eV": {"HSE06": [12.1, 11.7, 13.8, -0.2, 0.2, -0.1], "DD-r²SCAN": [12.9, 12.7, 15.1, -0.3, 0.1, -0.2], "r²SCAN": [12.1, 11.5, 13.5, -0.1, 0.2, -0.2]}, "relaxation_volume_Å3": {"HSE06": 11.0, "DD-r²SCAN": 10.9, "r²SCAN": 10.9}, "relaxation_volume_with_the_Fermi_level_at_the_conduction_band_Å3": {"HSE06": 3.6, "DD-r²SCAN": 3.8, "r²SCAN": 3.7}, "slopes_of_the_formation_energy": {"meV_per_%_of_biaxial_strain": {"(0 0 1)": {"HSE06": -154, "DD-r²SCAN": -161, "r²SCAN": -151}}, "meV_per_%_of_strain_under_uniaxial_stress": {"[1 0 0]": {"HSE06": -43, "DD-r²SCAN": -44, "r²SCAN": -44}}}}], "levels": [{"transition": "(+1/0)", "notes": ["These charges' lowest forms are different centres, on unlike sites, along unlike axes or with their parts exchanged. So this level and its shifts hold only if the defect can move from one to the other.", "In r²SCAN it lies outside the gap."], "above_the_valence_band_eV": {"HSE06": 0.8, "DD-r²SCAN": 1.6, "r²SCAN": -0.06}, "growth_of_its_distance_from_the_valence_band_meV_per_GPa": {"HSE06": -12, "DD-r²SCAN": -14, "r²SCAN": -12}, "growth_of_its_distance_from_the_conduction_band_meV_per_GPa": {"HSE06": 58, "DD-r²SCAN": 59, "r²SCAN": 57}}, {"transition": "(0/-1)", "notes": ["These charges' lowest forms are different centres, on unlike sites, along unlike axes or with their parts exchanged. So this level and its shifts hold only if the defect can move from one to the other."], "above_the_valence_band_eV": {"HSE06": 1.19, "DD-r²SCAN": 1.98, "r²SCAN": 0.48}, "growth_of_its_distance_from_the_valence_band_meV_per_GPa": {"HSE06": 14, "DD-r²SCAN": 15, "r²SCAN": 17}, "growth_of_its_distance_from_the_conduction_band_meV_per_GPa": {"HSE06": 32, "DD-r²SCAN": 30, "r²SCAN": 28}}], "agreement_of_the_methods": "Each of the defect's volumes and slopes has 3 methods. Of the 15 that aren't close to zero, they agree on every sign, and their range is a median 6% of the largest size. They agree on the order of the charges' volumes.", "series_in_HSE06": {"hydrostatic_pressure": {"volume_change_%": [-1.5, 0.0, 1.5], "pressure_GPa": [2.8, 0.0, -2.63], "band_gap_eV": [4.316, 4.19, 4.065], "charge_+1": {"change_in_formation_energy_meV": [178, 0, -182], "the_same_at_the_conduction_band_meV": [304, 0, -307], "mean_distance_from_Li_to_its_4_nearest_O_Å": [1.871, 1.889, 1.908], "mean_distance_from_Zr_to_its_6_nearest_O_Å": [2.078, 2.085, 2.091]}, "charge_0": {"change_in_formation_energy_meV": [143, 0, -152], "mean_distance_from_Li_to_its_4_nearest_O_Å": [1.878, 1.896, 1.916], "mean_distance_from_Zr_to_its_4_nearest_O_Å": [2.029, 2.034, 2.04]}, "charge_-1": {"change_in_formation_energy_meV": [184, 0, -191], "mean_distance_from_Li_to_its_5_nearest_O_Å": [2.055, 2.075, 2.094], "mean_distance_from_Zr_to_its_5_nearest_O_Å": [2.046, 2.052, 2.059]}, "(+1/0)_between_different_centres_above_the_valence_band_eV": [0.767, 0.802, 0.831], "(0/-1)_between_different_centres_above_the_valence_band_eV": [1.23, 1.189, 1.15]}, "biaxial_strain_on_(0 0 1)": {"strain_%": [-2.0, -1.0, 0.0, 1.0, 2.0], "stress_GPa": [-7.17, -3.62, 0.0, 3.62, 7.17], "volume_change_per_unit_strain": 1.39, "band_gap_eV": [4.386, 4.293, 4.19, 4.038, 3.861], "rise_of_the_valence_top_beyond_its_mean_slope_meV": [-2, -1, 0, 41, 98], "charge_+1": {"change_in_formation_energy_meV": [345, 185, 0, -164, -330], "the_same_at_the_conduction_band_meV": [541, 288, 0, -316, -659], "mean_distance_from_Li_to_its_4_nearest_O_Å": [1.857, 1.872, 1.889, 1.907, 1.926], "mean_distance_from_Zr_to_its_6_nearest_O_Å": [2.073, 2.078, 2.085, 2.091, 2.098]}, "charge_0": {"change_in_formation_energy_meV": [343, 183, 0, -202, -420], "mean_distance_from_Li_to_its_4_nearest_O_Å": [1.868, 1.881, 1.896, 1.914, 1.933], "mean_distance_from_Zr_to_its_4_nearest_O_Å": [2.026, 2.029, 2.034, 2.04, 2.047]}, "charge_-1": {"change_in_formation_energy_meV": [271, 146, 0, -204, -442], "mean_distance_from_Li_to_its_5_nearest_O_Å": [2.046, 2.059, 2.075, 2.092, 2.111], "mean_distance_from_Zr_to_its_5_nearest_O_Å": [2.044, 2.048, 2.052, 2.057, 2.063]}, "(+1/0)_between_different_centres_above_the_valence_band_eV": [0.799, 0.8, 0.802, 0.764, 0.711], "(0/-1)_between_different_centres_above_the_valence_band_eV": [1.117, 1.151, 1.189, 1.186, 1.167]}, "uniaxial_stress_along_[1 0 0]": {"strain_%": [-1.0, 0.0, 1.0], "stress_GPa": [-1.6, 0.0, 1.59], "volume_change_per_unit_strain": 0.39, "band_gap_eV": [4.221, 4.19, 4.157], "charge_+1": {"change_in_formation_energy_meV": [58, 0, -58], "the_same_at_the_conduction_band_meV": [89, 0, -91], "mean_distance_from_Li_to_its_4_nearest_O_Å": [1.886, 1.889, 1.892], "mean_distance_from_Zr_to_its_6_nearest_O_Å": [2.083, 2.085, 2.086]}, "charge_0": {"change_in_formation_energy_meV": [63, 0, -66], "mean_distance_from_Li_to_its_4_nearest_O_Å": [1.893, 1.896, 1.899], "mean_distance_from_Zr_to_its_4_nearest_O_Å": [2.031, 2.034, 2.037]}, "charge_-1": {"change_in_formation_energy_meV": [43, 0, -47], "mean_distance_from_Li_to_its_5_nearest_O_Å": [2.07, 2.075, 2.079], "mean_distance_from_Zr_to_its_5_nearest_O_Å": [2.05, 2.052, 2.054]}, "(+1/0)_between_different_centres_above_the_valence_band_eV": [0.807, 0.802, 0.794], "(0/-1)_between_different_centres_above_the_valence_band_eV": [1.168, 1.189, 1.208]}}, "run_times": ["HSE06 relaxation and search for lower states of the perfect supercell, in the DFT code (170 atoms): 29 s on one H200.", "HSE06 relaxation and search for lower states, in the DFT code, 3 runs (170 atoms): 31 to 42 s each on one H100.", "HSE06 relaxations and searches for lower states under strain of the perfect supercell, in the DFT code, 2 runs (170 atoms): 53 to 57 s each on one H200.", "HSE06 relaxations and searches for lower states under strain of the perfect supercell, in the DFT code (170 atoms): 91 s on one H100.", "HSE06 relaxations and searches for lower states under strain, in the DFT code, 3 runs (170 atoms): 198 to 272 s each on one H100.", "DD-r²SCAN relaxation and search for lower states of the perfect supercell, in the DFT code (170 atoms): 42 s on one H200.", "DD-r²SCAN relaxation and search for lower states, in the DFT code, 3 runs (170 atoms): 46 to 61 s each on one H100.", "r²SCAN relaxation and search for lower states of the perfect supercell, in the DFT code (170 atoms): 139 s on 8 vCPUs (AMD EPYC).", "r²SCAN relaxation and search for lower states, in the DFT code, 3 runs (170 atoms): 249 to 635 s each on 8 vCPUs (AMD EPYC 9755)."]}